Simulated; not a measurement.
{"formula": "RbAl(SeO3)(SeO4)", "space_group": "R-3m", "property": "band gap", "method": {"name": "HSE06, without phonons or spin–orbit coupling, but for the values that name the coupling", "program": "dft", "known_error": "In our tests on crystals other than halides to which it gave 4 to 6 eV, HSE06 missed 14 measured band gaps by 0.4 eV on average, nearly always too narrow, and 28 edges of absorption by as much, either way."}, "notes": ["HSE06's band edges were sought on its k-mesh, at points where the ground state's bands lie at or near their edges, and where its own levels pointed to a narrower gap. So a place that symmetry doesn't fix is usually taken from those bands, and is only rough.", "Coordinates of k are in the reciprocal axes of the conventional cell."], "structure": {"cell": {"a": 5.292, "c": 41.309}, "sites": [["Rb", "3a", 0, 0, 0], ["Rb", "3b", 0, 0, 0.5], ["Al", "6c", 0, 0, 0.0988], ["Se", "6c", 0, 0, 0.2295], ["Se", "6c", 0, 0, 0.3877], ["O", "6c", 0, 0, 0.3487], ["O", "18h", 0.1637, 0.8363, 0.0675], ["O", "18h", 0.1642, 0.8358, 0.7898]], "relaxed_in": "r²SCAN", "starting_structure": "a guess, made by putting other elements into another crystal's structure, and relaxing or resizing it with learned potentials"}, "values": {"band_gap_eV": 4.78, "gap_type": "indirect", "valence_top_at": "near k = (0.33, 0.33, 0.35)", "conduction_bottom_at": "Γ", "least_direct_gap_eV": 4.83, "least_direct_gap_at": "Γ", "band_gap_with_spin_orbit_eV": 4.78}, "ground_state": {"method": "r²SCAN", "program": "dft", "energy_above_hull_meV_per_atom": 10, "band_gap_eV": 3.57, "magnetic_order": "none"}, "notes_on_the_results": {"notes": ["Spin–orbit coupling doesn't change the gap in r²SCAN on this structure, and so is taken not to change HSE06's."]}, "run_times": {"this_property": ["HSE06 single point with band energies (22 atoms, 16 k-points, bands at 3 k-points): 26 s on 16 vCPUs (Intel Xeon).", "r²SCAN+SOC single point with band energies (22 atoms, 49 k-points, with a search for the band edges over many further k-points): 18 s on 16 vCPUs (Intel Xeon).", "Together these used 12 vCPU-minutes.", "Of these, the runs added for a study of the band edges with spin–orbit coupling (methods run: r²SCAN+SOC) used 4.8 vCPU-minutes.", "A calculation may also rest on runs that weren't added for it."]}}